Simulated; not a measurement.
{"series": "Adsorption of the chlorosilanes on fluorinated anatase TiO₂(101), with 5.2 terminal F and 5.2 bridging F per nm², beyond DFT", "what_changes": "the number of Cl", "about": "These values are gathered from the members' own records, and the series may have further members that aren't given here. A pair of members is compared in the methods that have both. The methods disagree on it if two put it in opposite orders, each by more than any stated margin, and it's otherwise too close to tell if one is within that margin. Signs are counted likewise. A percentage is null where the mean size is within the margin. Agreement between methods doesn't show that they're right.", "quantities": [{"quantity": "adsorption energy, in eV", "methods_and_checks": ["Plane-wave PAW DFT, with one adsorbate in a periodic slab's cell. A learned potential proposed the poses, r²SCAN+rVV10 relaxed the best, and the other functionals took its lowest structure, which they relaxed again on metals and left as it was elsewhere, so another form may be lower in them. Each value is for the lowest structure found in which the adsorbate stays whole, counted from the clean slab and the free adsorbate, and is negative for binding. A member that reacted in every start, or in effect in its lowest structure, is missing. Reactions weren't searched for and no barrier was calculated, so a member with no remark on a lower product may be only metastable too. Members can also differ in their cell, as each one's coverage shows, and unlike surfaces in their slab's thickness and in how fully they're ended. The methods beyond DFT are single points on r²SCAN+rVV10's structures. The RPA takes the whole slab and PBEsol's orbitals, and rSE adds renormalised single excitations. A CCSD(T)-corrected value is RPA+rSE's on the slab, or failing that r²SCAN+rVV10's, plus CCSD(T)'s difference from it on a capped cluster."], "members": [{"member": "SiH4", "note": "0.9 per nm²; no bond to the surface; in r²SCAN+rVV10 its class is unchecked against measurements; in RPA+rSE its class is unchecked against measurements", "RPA+rSE": -0.2, "RPA": -0.14, "r²SCAN+rVV10": -0.19, "rev-vdW-DF2": -0.15, "RPBE-D3": -0.2, "HSE06-D3": -0.26, "ωB97M-V": -0.2}, {"member": "SiCl4", "note": "0.9 per nm²; no bond to the surface; in r²SCAN+rVV10 its class is unchecked against measurements; in RPA+rSE its class is unchecked against measurements", "RPA+rSE": -0.36, "RPA": -0.29, "r²SCAN+rVV10": -0.36, "rev-vdW-DF2": -0.27, "RPBE-D3": -0.34, "HSE06-D3": -0.49, "ωB97M-V": -0.37}], "agreement": {"margin": 0.05, "all methods": {"on_each_member's_sign": {"agree": 2, "disagree": 0}, "on_each_pair's_order": {"agree": 1, "disagree": 0}}, "RPA against RPA+rSE": {"on_each_member's_sign": {"agree": 2, "disagree": 0}, "on_each_pair's_order": {"agree": 1, "disagree": 0}, "mean_difference": 0.065, "mean_absolute_difference_as_percent_of_the_mean_size": 23.2, "mean_absolute_difference_in_changes_between_members_as_percent_of_their_mean_size": 6.3}, "r²SCAN+rVV10 against RPA+rSE": {"on_each_member's_sign": {"agree": 2, "disagree": 0}, "on_each_pair's_order": {"agree": 1, "disagree": 0}, "mean_difference": 0.005, "mean_absolute_difference_as_percent_of_the_mean_size": 1.8, "mean_absolute_difference_in_changes_between_members_as_percent_of_their_mean_size": 6.3}, "rev-vdW-DF2 against RPA+rSE": {"on_each_member's_sign": {"agree": 2, "disagree": 0}, "on_each_pair's_order": {"agree": 1, "disagree": 0}, "mean_difference": 0.07, "mean_absolute_difference_as_percent_of_the_mean_size": 25.0, "mean_absolute_difference_in_changes_between_members_as_percent_of_their_mean_size": 25.0}, "RPBE-D3 against RPA+rSE": {"on_each_member's_sign": {"agree": 2, "disagree": 0}, "on_each_pair's_order": {"agree": 1, "disagree": 0}, "mean_difference": 0.01, "mean_absolute_difference_as_percent_of_the_mean_size": 3.6, "mean_absolute_difference_in_changes_between_members_as_percent_of_their_mean_size": 12.5}, "HSE06-D3 against RPA+rSE": {"on_each_member's_sign": {"agree": 2, "disagree": 0}, "on_each_pair's_order": {"agree": 1, "disagree": 0}, "mean_difference": -0.095, "mean_absolute_difference_as_percent_of_the_mean_size": 33.9, "mean_absolute_difference_in_changes_between_members_as_percent_of_their_mean_size": 43.8}, "ωB97M-V against RPA+rSE": {"on_each_member's_sign": {"agree": 2, "disagree": 0}, "on_each_pair's_order": {"agree": 1, "disagree": 0}, "mean_difference": -0.005, "mean_absolute_difference_as_percent_of_the_mean_size": 1.8, "mean_absolute_difference_in_changes_between_members_as_percent_of_their_mean_size": 6.3}}}]}